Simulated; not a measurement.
{"formula": "Ag6Ga", "space_group": "R-3", "property": "orbital make-up of the electronic states", "method": {"name": "r²SCAN, with Löwdin's projections of the states", "program": "our DFT code", "known_error": "In our tests on 61 crystals, our DFT code and VASP agreed within 0.05 eV on a centre and 1 point on a share nine times in ten, but another choice of orbitals often changes a share by 10 to 60% of itself, and typically moves a centre by 0.1 eV, or by 0.3 for an early metal's d and 0.7 for a metal's p."}, "notes": ["Our DFT code projects the states on free atoms' orbitals, made orthogonal by Löwdin's method, and our own script averages over energy, so counts and shares are approximate.", "A shell's centre is the mean energy of the middle 80% of its filled states, over all its element's atoms, and its marks are the means around their 10% and 90% points. Its count includes its share of the bonds, so a formally empty shell has one too.", "Energies are from the Fermi level, and states are counted down to −12 eV, or −17 for Ga 4s and Ga 4p. A shell may have gaps between its marks, so its centre is a mean and needn't be a level. Weight in a distant band can pull a mark far out, and the centre too.", "Densities of states are of both spins, and are converged to about 5%, except beside narrow peaks and in dips. Those at the Fermi level are averaged over about 0.1 eV, so beside a steep edge they take in its tail."], "caution": "Some of these results are doubtful; see the notes after them.", "structure": {"cell": {"a": 12.069, "c": 2.863}, "sites": [["Ag", "18f", 0.0405, 0.2318, 0.7238], ["Ga", "3a", 0, 0, 0]], "relaxed_in": "r²SCAN", "starting_structure": "a guess, made by putting other elements into a known structure and scaling its cell"}, "values": {"filled_shells": {"Ag 4d": {"electrons_per_atom": 9.9, "centre_eV": -4.84, "lower_mark_eV": -6.2, "upper_mark_eV": -3.6}, "Ga 4s": {"electrons_per_atom": 1.4, "centre_eV": -6.36, "lower_mark_eV": -9.3, "upper_mark_eV": -1.3}, "Ga 4p": {"electrons_per_atom": 2.5, "centre_eV": -3.53, "lower_mark_eV": -7.1, "upper_mark_eV": -0.5}}, "states_at_the_fermi_level_per_eV_per_atom": 0.28, "mean_states_per_eV_per_atom_in_ranges_from_the_fermi_level": {"−1.5 to 0 eV": 0.28, "−0.3 to 0 eV": 0.29, "0 to 0.3 eV": 0.27, "0 to 1.5 eV": 0.25}, "shares_at_the_fermi_level_percent": {"Ga 4p": 28, "Ag 4d": 14, "Ga 4s": 5, "the rest": 53}, "states_at_the_fermi_level_per_eV_per_atom_of_its_element": {"Ag 4d": 0.045, "Ga 4s": 0.094, "Ga 4p": 0.54}}, "ground_state": {"method": "r²SCAN", "program": "our DFT code", "energy_above_hull_meV_per_atom": 32, "magnetic_order": "none"}, "notes_on_the_results": {"notes": ["Within 1.5 eV of the Fermi level the density of states, per eV and atom and averaged over about 0.1 eV, is highest (0.30) at −1.40 eV. Within 1.5 eV of the Fermi level it is lowest (0.23) at +1.10 eV.", "The rest of the states lies in shells that aren't named, such as most elements' outer s, or in no orbital, as between the atoms. At the Fermi level it is so large that the named shells are a poor description. Most metals' empty p shells aren't projected on, so their neighbours' counts and shares take in part of that weight."]}, "run_times": {"this_property": ["Our DFT code, r²SCAN single point with density of states (7 atoms, 13×13×13 k-mesh, 24×24×24 k-mesh for the density of states): 82 s on 16 vCPUs (AMD EPYC)."]}}